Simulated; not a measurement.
{"formula": "Sc3Pd4Sn4", "space_group": "Immm", "property": "Bader charges", "method": {"name": "r²SCAN, with Bader's analysis of the density", "program": "our DFT code", "known_error": "In our tests on over 100 crystals, our DFT code's and VASP's mean charges of an element differed by 0.01 e in the median, and by about 0.3 e at most, in perchlorates, where our DFT code's match a calculation with all the electrons."}, "notes": ["Sites are numbered by element in the order of the structure's list, and are given only where an element's atoms differ by 0.05 e or more.", "A Bader charge is not an oxidation state: in a salt it's usually smaller, and in an alloy it also counts how the atoms share the space.", "Our own script averages the atoms' charges, and gives any maximum of the density on a bond between two like atoms of a non-metal or metalloid to those atoms.", "Electrons between the atoms, as in an electride, count as an atom's unless the density has a maximum there.", "The values leave out spin–orbit coupling."], "structure": {"cell": {"a": 4.256, "b": 7.322, "c": 14.204}, "sites": [["Sc", "2a", 0, 0, 0], ["Sc", "4j", 0.5, 0, 0.372], ["Pd", "8l", 0, 0.2962, 0.3217], ["Sn", "4h", 0, 0.1974, 0.5], ["Sn", "4i", 0, 0, 0.2141]], "relaxed_in": "r²SCAN", "starting_structure": "a guess, made by putting other elements into a structure that a learned potential had relaxed, and scaling its cell"}, "values": {"mean_charges_e": {"Sc": 1.57, "Pd": -0.85, "Sn": -0.33}, "charges_of_unlike_sites_e": {"Sc1": 1.52, "Sc2": 1.59, "Sn1": -0.84, "Sn2": 0.19}, "mean_basin_volumes_Å3": {"Sc": 12.7, "Pd": 21.1, "Sn": 24.7}}, "ground_state": {"method": "r²SCAN", "program": "our DFT code", "energy_above_hull_meV_per_atom": 87, "magnetic_order": "none"}, "run_times": {"this_property": ["Our DFT code, r²SCAN single point with Bader charges (11 atoms, 432 k-points): 50 s on 4 vCPUs (Intel Xeon)."]}}